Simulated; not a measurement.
{"formula": "Mg2AuIn8", "space_group": "P4/mmm", "property": "Bader charges", "method": {"name": "r²SCAN, with Bader's analysis of the density", "program": "our DFT code", "known_error": "In our tests on over 100 crystals, our DFT code's and VASP's mean charges of an element differed by 0.01 e in the median, and by about 0.3 e at most, in perchlorates, where our DFT code's match a calculation with all the electrons."}, "notes": ["Sites are numbered by element in the order of the structure's list, and are given only where an element's atoms differ by 0.05 e or more.", "A Bader charge is not an oxidation state: in a salt it's usually smaller, and in an alloy it also counts how the atoms share the space.", "Our own script averages the atoms' charges, and gives any maximum of the density on a bond between two like atoms of a non-metal or metalloid to those atoms.", "Electrons between the atoms, as in an electride, count as an atom's unless the density has a maximum there.", "The values leave out spin–orbit coupling."], "values": {"mean_charges_e": {"Mg": 1.42, "Au": -0.99, "In": -0.23}, "charges_of_unlike_sites_e": {"In1": -0.51, "In2": -0.53, "In3": 0.06}, "mean_basin_volumes_Å3": {"Mg": 8.7, "Au": 26.1, "In": 27.9}}, "structure": {"cell": {"a": 4.595, "c": 12.622}, "sites": [["Mg", "2g", 0, 0, 0.3262], ["Au", "1a", 0, 0, 0], ["In", "2e", 0, 0.5, 0.5], ["In", "2h", 0.5, 0.5, 0.3128], ["In", "4i", 0, 0.5, 0.1365]], "relaxed_in": "r²SCAN", "starting_structure": "a guess, made by putting other elements into a known structure and scaling its cell"}, "ground_state": {"method": "r²SCAN", "program": "our DFT code", "energy_above_hull_meV_per_atom": 72, "magnetic_order": "none"}, "run_times": {"this_property": ["Our DFT code, r²SCAN single point with Bader charges (11 atoms, 324 k-points): 27 s on 4 vCPUs (AMD EPYC)."]}}